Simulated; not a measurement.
{"film": "amorphous In–Ga–Zn oxide (In:Ga:Zn = 1:1:4)", "defect": "a doubly ionised oxygen vacancy", "series": "Oxygen vacancies in whole cells of amorphous In–Ga–Zn oxides, from film to film", "method": "Plane-wave PAW DFT in our DFT code, at the one k-point (¼, ¼, ¼) and at the film's own fixed lattice. r²SCAN found the structures, with the middle of a smooth cutoff at 330 eV in the searches and then at 540 eV. HSE06, DD-PBE0 and HISS are single points at those structures, at 510 eV. DD-PBE0 has 1/ε∞ = 0.272 of exact exchange, by the film's calculated ε∞, and HISS is a double range-separated hybrid. An even number of electrons was relaxed without spin, and then tested for a lower magnetic state in r²SCAN, but not in the hybrids. \"HSE06, relaxed\" has each structure converged again in HSE06. The search alone was at the k-point (½, ½, ½). A site is named by the metals about its O in the perfect film. A vacancy's site is the O's place that is left over when all O are matched to those by the least movement. The vacancy was relaxed at every O, and again with each near O halfway into it. Further starts came from a learned potential, which relaxed nine hard shakes at every O, and annealed the 16 lowest sites for 16 ps at up to 900 K. The neutral vacancy was relaxed at every O and about the lowest ionised forms, with metals drawn together, but had no anneal of its own, which may raise the level. A neutral form counts only if it keeps its electrons, though one that gives them to the conduction band may lie lower. A minimum or a hop wasn't kept if its atoms that move over 0.5 Å (16 or more, for a neutral form) form a chain across the cell, and so join their own images. A glass can relax for good when it's disturbed. So at low or limiting minima the defect was undone and the film relaxed, and any gain of over 0.05 eV was added back there, and at each minimum that is nearer to that film than to the first. That test can miss a gain, so a low site may still owe some of its depth to one. It can also find a gain that a form hadn't taken, which puts that form too high. A vacancy's O was put back in its own place and in other holes, 24 of them for the lowest sites. Hops between those minima were then tried in rounds, the likeliest to carry the flow first, by nudged elastic bands, and each saddle was converged and relaxed down both sides. It gets the lesser of their gains, and lies no lower than either. A converged elastic band also joins its own ends, at its top, and a low one that failed to was run longer, with twice the images. A band can step over a narrow saddle or a gain, or pass through a minimum or a hop that spans the cell, and so may join its ends too low. A minimum's chain across the cell was counted from the first film. But once the search had ended, up to two refused minima of charge +2 were tested further, if they lay over 0.05 eV under the lowest and had no chain as counted from a film that had relaxed for good. Each was kept if it stayed that low after more tests for a gain, and also after allowing for its change against plain vacancies in a cell four times as large. A gain that those tests found was also added back at any kept minimum that is nearer to its film than to every earlier one. The long-range barrier is the top of the lowest way that was found from a site to its own periodic image, over the cell's lowest site, without the zero-point energy. The diffusivity D is that of one defect in equilibrium on the whole periodic network, as the mean of three axes. The search aims at the lowest way in any direction, so D is often that of one channel, which repeats from cell to cell. Rates are from harmonic transition-state theory with quantum modes and no thermal expansion, times Skodje and Truhlar's tunnelling factor for a parabolic barrier. A prefactor is one saddle's rate divided by exp(−barrier/kT), so it includes the zero-point energy, which the barrier leaves out. Every method's rate has r²SCAN's prefactor, in which any other mode within 15 cm⁻¹ of zero counts as 15. The modes are the whole cell's, at the search's settings. A site's share of the time includes its vibrations' free energy, and a rate from the lowest site counts only for that site's share. Only the sites and saddles that matter most were converged at 540 eV, and have their own hybrids and modes. The rest keep the search's energies, moved as those moved on average, though a hybrid can reorder them by a few tenths of an eV. A linear fit of ours, of the hybrids' energies to interatomic distances, then picked any further minima of charge +2 that a hybrid might put under the lowest, and up to three of those were converged too. One was passed over if it lay in another relaxed film, or if its own or a neighbour's undoing showed a gain in r²SCAN, or by that fit one of over half its depth in a hybrid. No value is the fit's. It also picked saddles to converge, where their assumed heights made a hybrid's way across seem too low or too high. A step's free energy is never taken as lower than that of either end. Where unconverged minima more than halved D in that way, the weightiest were converged too. A missed hop would make D too low, and a missed deeper site too high. A real film also has rarer and deeper sites than one cell, and other defects that trap, so fewer defects should move more slowly there. A formation energy has the Fermi level at the same method's conduction edge, with the atoms at rest, counts O from ½O₂ and H from ½H₂, and has Kumagai and Oba's correction for a charge's images, as the mean over the cell's converged structures at that charge. The level is the Fermi level at which the lowest forms that were found at the two charges tie, wherever they lie in the cell. It's counted from that edge, so one in the gap is negative. D is the vacancy's, as the net flow of O that it carries, and not a tracer's. D at the edge is for the Fermi level at the conduction edge, if the ionised vacancy freely becomes the cell's lowest neutral one, which is assumed not to move. That one's hops would raise it, and a lower neutral form would lower it. It leaves out the charge +1, and the change in vibrations between those two. In, Ga and Zn count as bonded to O within 2.65, 2.35 and 2.5 Å, and to H within 2.45, 2.2 and 2.25. A bond to O is broken or made if it passes that by 0.15 Å on both sides.", "film's_making": "The film is modelled by 6 cubic, periodic and stoichiometric cells of 156 atoms, with no surface and no hydrogen of their own. A learned potential cooled each from a melt, at 10 K/ps from 1,900 to 700 K, at no pressure. 2 more of this film's cells were dropped for beginning to crystallise. r²SCAN relaxed the cells to zero pressure, though a cube keeps a shear stress of about 1 GPa, and aged them: it put a vacancy (neutral, and +2) or a proton at each O, or a hydride beside each metal atom, relaxed, undid that and relaxed again, and kept any form that was over 0.04 eV lower with no O–O or metal–metal bond. A wider search can still find lower ones. A sputtered or ALD film isn't made so, and its structure may differ.", "known_errors": "An ionised vacancy's change fills much of so small a cell, so one cell's figures are rough. In six cells of different compositions, r²SCAN's search went on with more starts at every O, about 65% more hops and a longer anneal at 1,000 K. That found a lower way across in three, by 0.10 to 0.32 eV, and moved the barrier by 0.13 eV (root mean square; 9%) and D at 300 °C by 0.9 of a decade. In 12 cells the lowest site and the two weightiest saddles were converged again in a cell eight times as large, in r²SCAN at the lower cutoff and with no new search. The heights of 19 saddles moved by 0.27 eV (root mean square; 19% of the mean barrier), and by up to 0.8, while 5 didn't converge. None of those cells was of lowered density. A minimum that is nearer to several relaxed films than to the first takes the greatest of their gains, which may be too much. At the search's own sites every method takes r²SCAN's gain, which the lowest has in about a third of the cells. Some of a site's depth in a hybrid may be a gain of the film's that r²SCAN lacks. The remaining tests were of single hops in such films. At the full cutoff and with opposite finite differences, 12 hops' r²SCAN prefactors moved by 0.08 of a decade (root mean square; 20%), but the harmonic approximation itself wasn't tested. At the same structures, 31 r²SCAN barriers differed in VASP by 0.05 eV (root mean square; 6%). Against the RPA at the same structures, 36 barriers of defects with H were on average 12% lower in r²SCAN, and 7 to 8% in HSE06 and DD-PBE0, while HISS's scattered by 12%. For 24 of bare vacancies, the root mean square difference was 5% in HSE06 and DD-PBE0, 10% in r²SCAN and 14% in HISS.", "lab_check": "We found no measured barrier or rate that is known to be this defect's, so these values are unchecked. Models of films' anneals and transistors' drift that were built on like calculations have missed their tests against measurements.", "cell": {"name": "cell 4", "atoms": "In12 Ga12 Zn48 O84", "side_Å": 12.52, "film's_density_g/cm³": 5.7, "defects_per_cm³": "5e+20"}, "search": "646 relaxations and 630 tried hops gave 570 minima and 359 saddles that were kept. Of those, 7 sites and 11 tops were converged at 540 eV and kept, which in r²SCAN at 300 °C have 100% of the defect's time and 10% of the resistance. The main ones are given.", "lowest_sites": [{"site": "O 81 (Zn4)", "film's_change": {"furthest_move": "Zn by 2.12 Å", "move_over_0.5_Å": "10 Zn, 12 O, 1 Ga and 1 In", "bonds_broken": "3 In–O, 1 Ga–O and 18 Zn–O", "bonds_made": "1 In–O, 1 Ga–O and 16 Zn–O"}, "over_the_lowest_eV": {"r²SCAN": 0.0, "HSE06": 0.0, "DD-PBE0": 0.0, "HISS": 0.07, "HSE06, relaxed": 0.0}, "share_of_the_defect's_time_in_r²SCAN": {"100 °C": "100%", "400 °C": "98%"}, "notes": ["The site and the change that are given are counted from the first film, by which this form spans the cell. It lies nearer to a film that has itself relaxed, in which it's the vacancy of an O on InGaZn, 5.4 Å from that site, and moves 5 atoms by over 0.5 Å. It was kept after the search had ended, so no hop from it or neutral form about it was tried, and the barrier and D take the search's way across, which wasn't sought in its own film.", "In r²SCAN at the search's settings it lies 0.15 eV (10% of the long-range barrier) under the lowest site that the search kept. Relaxed again in a cell four times as large, where its form may change, it rises by 0.03 eV (2%) against plain vacancies, which isn't included.", "Its own film has gained 0.60 eV in the search's r²SCAN, and at the higher cutoffs 0.63 eV in r²SCAN, 0.72 eV in HSE06, 0.71 eV in DD-PBE0 and 0.71 eV in HISS. Each method had its own gain added back, with HSE06's for relaxed HSE06. A further 0.23 eV was added in every method, for a lower film that its own or another minimum's test found. For D that gain is a free energy, with both films' vibrations, and is never under zero. The search's own sites lack those corrections, so their shares of the time don't quite compare, and for D at the edge the neutral form has the vibrations of the lowest of them."]}, {"site": "O 75 (Ga2Zn)", "film's_change": {"furthest_move": "O by 1.88 Å", "move_over_0.5_Å": "5 O, 4 Zn and 1 In", "bonds_broken": "3 In–O and 4 Zn–O", "bonds_made": "1 In–O, 2 Ga–O and 6 Zn–O"}, "over_the_lowest_eV": {"r²SCAN": 0.14, "HSE06": 0.06, "DD-PBE0": 0.04, "HISS": 0.05, "HSE06, relaxed": 0.05}, "share_of_the_defect's_time_in_r²SCAN": {"100 °C": "0%", "400 °C": "0%"}}, {"site": "O 99 (Zn4)", "film's_change": {"furthest_move": "Zn by 1.69 Å", "move_over_0.5_Å": "5 Zn, 1 Ga, 5 O and 1 In", "bonds_broken": "1 In–O, 1 Ga–O and 6 Zn–O", "bonds_made": "1 Ga–O and 7 Zn–O"}, "over_the_lowest_eV": {"r²SCAN": 0.21, "HSE06": 0.12, "DD-PBE0": 0.08, "HISS": 0.0, "HSE06, relaxed": 0.11}, "share_of_the_defect's_time_in_r²SCAN": {"100 °C": "0%", "400 °C": "0%"}, "notes": ["Here or in a minimum beside it the film itself has relaxed for good, for which 0.34 eV, from the search, was added to every method's energy."]}], "lowest_way_across_in_r²SCAN": {"steps": 13, "sites": "O 80 (InZn3), O 110 (InZn3), O 81 (Zn4), O 144 (GaZn2), O 105 (Zn4), O 80 (InZn3)"}, "limiting_steps": [{"step": "O moves into the vacancy", "top": "a saddle", "sites": ["Zn4", "GaZn2"], "O_moves_Å": 1.83, "film's_change": {"furthest_move": "O by 1.83 Å", "move_over_0.5_Å": "3 O and 3 Zn", "bonds_broken": "1 Ga–O and 3 Zn–O", "bonds_made": "3 Zn–O"}, "moving_O's_metals": "Zn at 1.84 Å (3 O), Zn at 1.96 Å (5 O)", "imaginary_wavenumber_cm⁻¹": 167, "over_the_lowest_site_eV": {"r²SCAN": 1.49, "HSE06": 1.49, "DD-PBE0": 1.51, "HISS": 1.62, "HSE06, relaxed": 1.48}, "prefactor_from_r²SCAN's_lowest_site_THz": {"100 °C": 1.4, "200 °C": 1.5, "300 °C": 1.6, "400 °C": 1.7}, "share_of_the_network's_resistance_in_r²SCAN": {"100 °C": "6%", "400 °C": "7%"}, "notes": ["Here or in a minimum beside it the film itself has relaxed for good, for which 0.39 eV, from the search, was added to every method's energy."]}, {"step": "O moves into the vacancy", "top": "a saddle", "sites": ["InZn3", "Zn4"], "O_moves_Å": 1.55, "film's_change": {"furthest_move": "O by 1.55 Å", "move_over_0.5_Å": "1 O and 1 Zn", "bonds_broken": "2 Zn–O", "bonds_made": "1 In–O and 3 Zn–O"}, "moving_O's_metals": "Zn at 1.95 Å (4 O), Zn at 1.97 Å (5 O), In at 2.20 Å (6 O), Zn at 2.39 Å (4 O)", "imaginary_wavenumber_cm⁻¹": 74, "over_the_lowest_site_eV": {"HISS": 1.61}, "prefactor_from_r²SCAN's_lowest_site_THz": {"100 °C": 100.0, "200 °C": 110.0, "300 °C": 110.0, "400 °C": 110.0}, "share_of_the_network's_resistance_in_r²SCAN": {"100 °C": "2%", "400 °C": "0%"}, "sets_the_barrier_in": ["HSE06", "DD-PBE0", "HSE06, relaxed"]}, {"step": "O moves into the vacancy", "top": "a saddle", "sites": ["Zn4", "InZn3"], "O_moves_Å": 1.8, "film's_change": {"furthest_move": "O by 1.80 Å", "move_over_0.5_Å": "1 O, 5 Zn and 1 In", "bonds_broken": "1 In–O and 3 Zn–O", "bonds_made": "5 Zn–O"}, "moving_O's_metals": "Zn at 1.97 Å (4 O), Zn at 2.09 Å (4 O), Zn at 2.12 Å (5 O)", "imaginary_wavenumber_cm⁻¹": 92, "over_the_lowest_site_eV": {"r²SCAN": 1.43, "HSE06": 1.49, "DD-PBE0": 1.51, "HISS": 1.74}, "prefactor_from_r²SCAN's_lowest_site_THz": {"100 °C": 90.0, "200 °C": 82.0, "300 °C": 78.0, "400 °C": 75.0}, "share_of_the_network's_resistance_in_r²SCAN": {"100 °C": "0%", "400 °C": "1%"}}, {"step": "O moves into the vacancy", "top": "a saddle", "sites": ["Zn4", "InZn3"], "O_moves_Å": 1.72, "film's_change": {"furthest_move": "O by 1.72 Å", "move_over_0.5_Å": "2 O and 2 Zn", "bonds_broken": "1 In–O, 1 Ga–O and 2 Zn–O", "bonds_made": "3 Zn–O"}, "moving_O's_metals": "Zn at 1.96 Å (4 O), Zn at 1.97 Å (4 O), Zn at 2.20 Å (4 O), In at 2.42 Å (6 O)", "imaginary_wavenumber_cm⁻¹": 91, "over_the_lowest_site_eV": {"r²SCAN": 1.43, "HSE06": 1.49, "DD-PBE0": 1.49, "HSE06, relaxed": 1.48}, "prefactor_from_r²SCAN's_lowest_site_THz": {"100 °C": 16.0, "200 °C": 18.0, "300 °C": 20.0, "400 °C": 21.0}, "share_of_the_network's_resistance_in_r²SCAN": {"100 °C": "1%", "400 °C": "0%"}, "sets_the_barrier_in": ["r²SCAN", "HISS"]}], "long-range_barrier_eV": {"r²SCAN": 1.43}, "its_range_across_methods": {"eV": 0.16, "percent_of_their_mean": 11}, "that_barrier_plus_the_lowest_site's_formation_energy_eV": {"r²SCAN": 3.63, "HSE06": 3.92, "DD-PBE0": 4.75, "HISS": 4.99, "HSE06, relaxed": 3.96}, "plainly_relaxed_vacancies_over_the_lowest_site_in_r²SCAN_eV": {"least": 0.34, "median": 1.62}, "level_(+2/0)_between_the_lowest_forms,_from_the_conduction_edge_eV": {"r²SCAN": 0.24, "HSE06": -0.03, "DD-PBE0": -0.43, "HISS": -0.39, "HSE06, relaxed": -0.05}, "diffusivity": {"100 °C": {"log10_of_D_in_cm²/s": {"r²SCAN": -21.0, "HSE06": -20.3, "DD-PBE0": -20.2, "HISS": -21.7, "HSE06, relaxed": -20.2}, "range_in_decades": 1.6, "log10_of_D_at_the_edge": {"r²SCAN": -21.0, "HSE06": -20.3, "DD-PBE0": -30.4, "HISS": -31.9, "HSE06, relaxed": -20.4}}, "200 °C": {"log10_of_D_in_cm²/s": {"r²SCAN": -16.9, "HSE06": -16.3, "DD-PBE0": -16.2, "HISS": -17.4, "HSE06, relaxed": -16.2}, "range_in_decades": 1.2, "log10_of_D_at_the_edge": {"r²SCAN": -16.9, "HSE06": -16.4, "DD-PBE0": -24.0, "HISS": -25.2, "HSE06, relaxed": -16.4}}, "300 °C": {"log10_of_D_in_cm²/s": {"r²SCAN": -14.1, "HSE06": -13.7, "DD-PBE0": -13.7, "HISS": -14.6, "HSE06, relaxed": -13.7}, "range_in_decades": 0.9, "log10_of_D_at_the_edge": {"r²SCAN": -14.1}}, "400 °C": {"log10_of_D_in_cm²/s": {"r²SCAN": -12.1, "HSE06": -11.9, "DD-PBE0": -11.9, "HISS": -12.6, "HSE06, relaxed": -11.8}, "range_in_decades": 0.8, "log10_of_D_at_the_edge": {"r²SCAN": -12.1, "HSE06": -11.9, "DD-PBE0": -17.0, "HISS": -17.7, "HSE06, relaxed": -11.9}}}, "Arrhenius_fit_of_D": {"activation_energy_eV": {"r²SCAN": 1.49}, "log10_of_D0_in_cm²/s": {"r²SCAN": -1.0, "HSE06": -1.5, "DD-PBE0": -1.5, "HISS": -1.2, "HSE06, relaxed": -1.5}}, "notes": ["In the search, the defect was undone at 50 minima of charge +2, and gains of up to 0.83 eV were added back at 73 of all 570. Without that, r²SCAN's barrier in the search would be 2.26 eV and not 1.44.", "In the search's r²SCAN a refused minimum lay 0.19 eV (13% of the long-range barrier) under the lowest site, in a film that had relaxed for good, with the gain that was then known added back. It wasn't kept, as its own or a neighbouring minimum's test found a still lower film, though it may not have taken all that gain.", "Of the minima that held D down, 2 were converged and kept; 1 moved away or failed, and had the search's energy instead.", "At 1 of the converged sites and tops the run in relaxed HSE06 failed or moved away, so the HSE06 single point stands in, plus the others' mean change on relaxing.", "At 2 of the sites and tops that matter the run at the full cutoff failed or moved away, so the search's energy stands in."], "run_times": ["rough r²SCAN relaxations of a search, in our DFT code, 104 runs (156 atoms): 29 to 1,860 s each on 8 vCPUs (AMD EPYC, Intel Xeon).", "rough r²SCAN searches for saddles, from guesses or nudged elastic bands, with their descents, in our DFT code, 210 runs (155 atoms): 23 to 196 s each on one H200.", "rough r²SCAN relaxations of a search, in our DFT code, 164 runs (156 atoms): 8 to 68 s each on one H200.", "rough r²SCAN relaxations of a search, in our DFT code, 39 runs (156 atoms): 61 to 1,244 s each on 4 vCPUs (AMD EPYC, Intel Xeon).", "rough r²SCAN relaxations in a cell four times as large, in our DFT code, 6 runs (623 to 624 atoms): 152 to 852 s each on 16 vCPUs (AMD EPYC, Intel Xeon).", "r²SCAN relaxation and single point, in our DFT code, 6 runs (155 atoms): 15 to 21 s each on one H200.", "single points in HSE06, DD-PBE0, HISS, with the search for lower states, in our DFT code, 16 runs (155 atoms): 35 to 59 s each on one H200.", "HSE06 relaxation and single point, in our DFT code, 6 runs (155 atoms): 18 to 26 s each on one H200.", "the whole cell's rough r²SCAN force constants, by finite differences, in our DFT code, 14 runs (155 atoms): 104 to 147 s each on one H200.", "r²SCAN saddle search and single point, in our DFT code, 10 runs (155 atoms): 12 to 18 s each on one H200.", "HSE06 saddle search and single point, in our DFT code, 9 runs (155 atoms): 24 to 32 s each on one H200.", "the molecule O₂ in each method, in our DFT code (2 atoms): 50 s on one H200.", "r²SCAN relaxation and single point, in our DFT code, 4 runs (155 to 156 atoms): 203 to 241 s each on 8 vCPUs (AMD EPYC, Intel Xeon).", "single points in HSE06, DD-PBE0, HISS, with the search for lower states, in our DFT code, 5 runs (155 to 156 atoms): 41 to 48 s each on one H100.", "HSE06 relaxation and single point, in our DFT code, 3 runs (155 atoms): 21 to 23 s each on one H100.", "the whole cell's rough r²SCAN force constants, by finite differences, in our DFT code, 7 runs (155 to 156 atoms): 115 to 156 s each on one H100.", "r²SCAN saddle search and single point, in our DFT code (155 atoms): 161 s on 8 vCPUs (AMD EPYC).", "HSE06 saddle search and single point, in our DFT code (155 atoms): 35 s on one H100."]}